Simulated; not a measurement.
{"material": "R-3m TlBiS₂(0001) on R-3m RbHoSe₂(0001)", "family": "junctions of semiconductors and insulators", "design": {"substrate": "RbHoSe2", "film": "TlBiS2", "fit": 1}, "method": "One abrupt interface between two stoichiometric slabs in vacuum, at 0 K, with the film strained to the substrate. Indices are on the axes of each space group's standard setting. Each crystal was relaxed beforehand in r²SCAN+rVV10 in VASP. The learned potential PET-MAD ranked its faces and endings, and with D3 chose the arrangement, and but for magnetic metals and some other magnets set the film's thinning and inner displacements and each slab's far face, which DFT holds as they are. r²SCAN+rVV10 in our DFT code (PAW, 480 eV, dipole correction) relaxed up to 6 Å on each side of the interface, and the same atoms of each slab alone, for up to three pairs of endings. The values are those of the pair with the highest work of separation less the cost of its two cuts, which is the potential's less what the bare slabs gain in DFT. Band edges are those of the unstrained bulk crystals in HSE06, plus any spin–orbit shift, lined up by the atoms' potentials in each slab's middle, and followed to the interface along any field there. The spin–orbit shifts of TlBiS₂ are HSE06's own, on that build. They're how far the whole zone's edges move, against the mean potential, when the coupling is turned on. The spin–orbit shifts of RbHoSe₂ are from r²SCAN in VASP.", "check_against_measurements": {"summary": "The valence offsets were compared with published measurements on 103 pairs, whatever face was measured, and the conduction offsets on 40, many of them derived from measured gaps. They were 0.91 and 0.93 eV off (root mean square). Half of the valence offsets were within 0.38 eV, but 19 missed by over 1 eV, and the worst by 3.9 eV. Sorted afterwards, those with a face that is said to be made neutral by a partly filled plane, or with a warning of a field, did no better than predicting no change, and those with a gap of over 6 eV were about 1.2 eV off. The work and the dipole are unchecked. About a fifth of the library was added after this comparison: most of its magnets, ordered alloys and semimetals, every crystal of over 24 atoms, and those with Pr, Nd or a noble gas.", "properties": {"valence offset": {"bar": "missed, with a mean error in a change of 0.92 eV, against a bar of 0.35 and 1.76 for predicting no change", "least_change_taken_as_resolved": "0.95 eV"}, "conduction offset": {"bar": "missed, with a mean error in a change of 0.70 eV, against a bar of 0.35 and 1.42 for predicting no change", "least_change_taken_as_resolved": "0.95 eV"}}}, "known_limit": "Where our DFT code holds a lanthanide's 4f shell in the core, it uses pslibrary's PAW files with an added f projector. That projector was set by agreement with VASP, so a repeat in VASP isn't wholly independent. Our DFT code often warns that a k-mesh, which is shifted off Γ, lacks the crystal's symmetry. For 107 bulk crystals with that warning, the HSE06 gaps were within 0.1 eV of VASP's. Its effect on the slabs is untested.", "warnings": ["The 4f electrons of Ho are held in the core, as for a trivalent atom, by pslibrary's PAW files with an added f projector that was set by agreement with VASP.", "Nothing tests how far the two crystals would react in time, or whether this interface could be grown. Other faces, endings or oxygen contents can give very different values."], "caution": "Some of these results are doubtful; see the notes after them.", "substrate": {"formula": "RbHoSe2", "space_group": "R-3m", "lattice_lengths_A": [4.176, 4.176, 23.696], "face": "(0001)", "cells_in_the_ending": 2, "outer_planes_before_relaxing": "Rb, Se₂ at 2.4 Å", "on_the_relaxed_bare_face": "each element's outermost atom lies at a depth of 0.0 Å for Rb, 2.1 Å for Se and 3.6 Å for Ho", "hse06_gap_eV": 2.56, "r2scan_rvv10_gap_without_spin_orbit_coupling_eV": 2.26, "spin_orbit_coupling_included": true, "bare_ionisation_energy_eV": 1.81, "bare_electron_affinity_eV": -0.75}, "film": {"formula": "TlBiS2", "space_group": "R-3m", "lattice_lengths_A": [4.101, 4.101, 22.053], "face": "(0001)", "cells_in_the_ending": 2, "outer_planes_before_relaxing": "Tl, S₂ at 2.1 Å", "on_the_relaxed_bare_face": "each element's outermost atom lies at a depth of 0.0 Å for Tl, 1.8 Å for S and 3.3 Å for Bi", "note": "The lattice lengths are the unstrained crystal's, and the bare levels the strained film's.", "hse06_gap_eV": 0.23, "r2scan_rvv10_gap_without_spin_orbit_coupling_eV": 0.58, "spin_orbit_coupling_included": true, "bare_ionisation_energy_eV": 4.29, "bare_electron_affinity_eV": 4.06}, "fit": "2 cells of TlBiS₂(0001) on 2 of RbHoSe₂(0001), with [11-20] along [11-20], in 30.2 Å² and 48 atoms; the film is strained by +1.8% and +1.8% in the plane and −2.0% along its normal", "values": {"valence_offset_eV": 0.87, "conduction_offset_eV": -1.46, "work_of_separation_J_per_m2": 0.94, "shortest_distance_across_A": 3.26, "interface_dipole_eV": 3.35, "alignment": "straddling (type I), with the lower conduction edge in TlBiS₂ and the higher valence edge in TlBiS₂"}, "standard_errors": {}, "definitions": {"valence_offset_eV": "The film's valence edge less the substrate's.", "conduction_offset_eV": "The film's conduction edge less the substrate's.", "work_of_separation_J_per_m2": "The energy to part the interface into two relaxed slabs, with the film still strained.", "shortest_distance_across_A": "The shortest distance between an atom of the substrate and one of the film.", "interface_dipole_eV": "How far joining raises the film's levels against the substrate's, from where a common vacuum level puts them."}, "search": ["the learned potential PET-MAD, with D3's dispersion, relaxed 32 placings, and has a work of separation of 0.94 J/m² for this one", "RbHoSe₂(0001) is made neutral by a partly filled outer plane, and ends, before relaxing and in 2 cells of its face, in Rb, Se₂ at 2.4 Å", "TlBiS₂(0001) is made neutral by a partly filled outer plane, and ends, before relaxing and in 2 cells of its face, in Tl, S₂ at 2.1 Å", "the potential has no spin, and was given Y in place of Ho"], "other_endings": [], "bonding": "shortest distance across 3.26 Å (S–Rb, the film's atom first); contacts within 1.17 times their covalent radii and 0.7 Å of both atoms' shortest: S–Rb 9.9 per nm² at 3.26–3.27 Å", "structure": {"cell_A": [[-2.088, 3.617, 0.0], [-6.264, -3.617, 0.0], [0.0, 0.0, 60.48]], "symbols": "Rb Se Se Ho Ho Se Se Rb Rb Se Se Ho Ho Se Se Rb Rb Se Se Ho Ho Se Se Rb Tl S S Bi Bi S S Tl Tl S S Bi Bi S S Tl Tl S S Bi Bi S S Tl", "substrate_atoms": 24, "positions_from_the_learned_potential_A": [[-4.19, -0.01, 7.75], [-6.28, -1.21, 9.87], [-4.17, 2.42, 9.86], [-2.08, 1.21, 11.43], [-6.28, 1.19, 11.44], [-4.18, -0.0, 13.01], [-0.0, -0.0, 13.01], [-2.09, -1.21, 15.41], [-6.26, -1.21, 15.41], [-6.26, 1.21, 17.81], [-2.09, 1.21, 17.81], [-0.0, -0.0, 19.36], [-4.18, 0.0, 19.36], [-4.18, 2.41, 20.91], [-6.26, -1.21, 20.91], [-2.09, 1.21, 23.31], [-6.26, 1.21, 23.31], [-4.17, 0.01, 25.71], [-0.0, 0.0, 25.7], [-6.26, -1.2, 27.28], [-2.08, -1.2, 27.28], [-2.07, 1.22, 28.85], [-4.19, -2.41, 28.83], [-4.18, 0.0, 31.18], [-6.2, -3.58, 52.73], [-4.27, -2.46, 50.85], [-1.99, 1.27, 50.91], [-2.07, -1.19, 49.34], [-6.26, -1.19, 49.36], [-0.09, -0.05, 47.8], [-4.09, 0.05, 47.84], [-2.08, 1.21, 45.73], [-6.26, 1.21, 45.73], [-6.26, -1.2, 43.67], [-2.09, -1.2, 43.67], [-4.18, 0.0, 42.13], [-6.26, -3.61, 42.13], [-2.09, 1.21, 40.6], [-4.18, -2.41, 40.6], [-4.17, 2.41, 38.53], [-6.26, -1.2, 38.53], [-6.24, -3.6, 36.42], [-4.21, -0.01, 36.41], [-4.2, -2.41, 34.91], [-2.08, 1.21, 34.88], [-2.05, -1.18, 33.37], [-6.3, -1.22, 33.34], [-6.26, -3.61, 31.21]], "relaxed_positions_A": [[-4.19, -0.01, 7.75], [-6.28, -1.21, 9.87], [-4.17, 2.42, 9.86], [-2.08, 1.21, 11.43], [-6.28, 1.19, 11.44], [-4.18, 0.0, 13.01], [0.0, 0.0, 13.01], [-2.09, -1.21, 15.41], [-6.26, -1.21, 15.41], [-6.26, 1.21, 17.81], [-2.09, 1.21, 17.81], [0.0, 0.0, 19.36], [-4.18, 0.0, 19.36], [-4.18, 2.41, 20.91], [-6.26, -1.21, 20.91], [-2.09, 1.21, 23.31], [-6.26, 1.21, 23.31], [-4.17, 0.0, 25.72], [-0.01, -0.0, 25.72], [-6.27, -1.21, 27.27], [-2.08, -1.2, 27.27], [-2.07, 1.22, 28.84], [-4.19, -2.42, 28.81], [-4.18, 0.0, 31.16], [-6.2, -3.57, 52.68], [-4.27, -2.46, 50.8], [-1.99, 1.27, 50.85], [-2.07, -1.19, 49.29], [-6.26, -1.19, 49.31], [-0.09, -0.05, 47.75], [-4.09, 0.06, 47.79], [-2.09, 1.21, 45.68], [-6.26, 1.21, 45.68], [-6.26, -1.2, 43.61], [-2.09, -1.2, 43.61], [-4.18, 0.0, 42.08], [-6.27, -3.61, 42.08], [-2.09, 1.21, 40.55], [-4.18, -2.41, 40.55], [-4.17, 2.41, 38.48], [-6.26, -1.2, 38.48], [-6.26, -3.61, 36.42], [-4.19, -0.01, 36.41], [-4.18, -2.41, 34.88], [-2.08, 1.21, 34.88], [-2.07, -1.19, 33.36], [-6.28, -1.21, 33.34], [-6.26, -3.61, 31.14]], "largest_force_eV_per_A": 0.068}, "notes_on_the_results": {"warnings": ["RbHoSe₂'s bare levels, and so the dipole, are those of its partly filled plane, and may be far from a real surface's. So may the line-up, where the crystals hardly bond.", "TlBiS₂'s bare levels, and so the dipole, are those of its partly filled plane, and may be far from a real surface's. So may the line-up, where the crystals hardly bond.", "Spin–orbit coupling may close or invert TlBiS₂'s gap, so its edges may be out by a few tenths of an eV.", "The comparison with measurements had no search of the whole zone, and took every spin–orbit shift from r²SCAN, so it doesn't test how the edges of TlBiS₂ are found here."]}, "run_times": ["structure search with the learned potential PET-MAD and D3 (48 atoms): 99 s on 16 vCPUs (AMD EPYC).", "r²SCAN+rVV10 potentials and edges of a bulk crystal in our DFT code, 2 runs (4 atoms): 6 to 7 s each on 16 vCPUs (AMD EPYC, Intel Xeon).", "HSE06 band edges of a bulk crystal in our DFT code (4 atoms): 20 s on 16 vCPUs (AMD EPYC).", "HSE06 band edges of a bulk crystal in our DFT code (4 atoms): 9 s on 16 vCPUs (Intel Xeon).", "r²SCAN+rVV10 relaxation of a slab in our DFT code, 3 runs (24 to 48 atoms): 44 to 79 s each on 16 vCPUs (Intel Xeon).", "r²SCAN+rVV10 single point of a slab in our DFT code, 3 runs (24 to 48 atoms): 13 to 100 s each on 16 vCPUs (AMD EPYC, Intel Xeon).", "HSE06 band edges of RbHoSe₂, at listed points and over the zone, in our DFT code (4 atoms): 13 s on 16 vCPUs (AMD EPYC).", "HSE06 band edges of TlBiS₂, at listed points and over the zone, in our DFT code (4 atoms): 13 s on 16 vCPUs (AMD EPYC).", "HSE06 band edges of TlBiS₂ over the zone, without and with spin–orbit coupling, each started from r²SCAN, in our DFT code (4 atoms): 46 s on 16 vCPUs (Intel Xeon)."]}